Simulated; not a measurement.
{"material": "P6₃/mmc InGaO₃(11-20) on Pm-3m SrTiO₃(110)", "family": "junctions of semiconductors and insulators", "design": {"substrate": "SrTiO3", "film": "InGaO3", "fit": 1}, "method": "One abrupt interface between two stoichiometric slabs in vacuum, at 0 K, with the film strained to the substrate. Each crystal was relaxed beforehand in r²SCAN+rVV10 in VASP. The learned potential PET-MAD ranked its faces and endings, and with D3 chose the arrangement, and but for a ferromagnet set the film's thinning and inner displacements and each slab's far face, which DFT holds as they are. r²SCAN+rVV10 in our DFT code (PAW, 480 eV, dipole correction) relaxed up to 6 Å on each side of the interface, and the same atoms of each slab alone, for up to three pairs of endings. The values are those of the pair with the highest work of separation less what its two cuts cost in the potential. Band edges are those of the unstrained bulk crystals in HSE06, plus any spin–orbit shift from r²SCAN in VASP, lined up by the atoms' potentials in each slab's middle, and followed to the interface along any field there.", "check_against_measurements": {"summary": "The valence offsets were compared with published measurements on 103 pairs, whatever face was measured, and the conduction offsets on 40, many of them derived from measured gaps. They were 0.91 and 0.93 eV off (root mean square). Half of the valence offsets were within 0.38 eV, but 19 missed by over 1 eV, and the worst by 3.9 eV. Sorted afterwards, those with a face that is said to be made neutral by a partly filled plane, or with a warning of a field, did no better than predicting no change, and those with a gap of over 6 eV were about 1.2 eV off. The work and the dipole are unchecked. About a fifth of the library was added after this comparison: most of its magnets, ordered alloys and semimetals, every crystal of over 24 atoms, and those with Pr, Nd or a noble gas.", "properties": {"valence offset": {"bar": "missed, with a mean error in a change of 0.92 eV, against a bar of 0.35 and 1.76 for predicting no change", "least_change_taken_as_resolved": "0.95 eV"}, "conduction offset": {"bar": "missed, with a mean error in a change of 0.70 eV, against a bar of 0.35 and 1.42 for predicting no change", "least_change_taken_as_resolved": "0.95 eV"}}}, "known_limit": "An outer plane is only partly filled on SrTiO₃(110) (which keeps O of a plane of O₂). Such a face's bare levels may be far from a real surface's, and so may the line-up where the crystals hardly bond. The comparison with measurements didn't count these among its partly filled polar planes.", "warnings": ["Nothing tests whether the two crystals would react, or whether this interface could be grown. Other faces, endings or oxygen contents can give very different values."], "substrate": {"formula": "SrTiO3", "space_group": "Pm-3m", "lattice_lengths_A": [3.902, 3.902, 3.902], "face": "(110)", "cells_in_the_ending": 1, "outer_planes_before_relaxing": "O, SrTiO at 1.4 Å, O₂ at 2.8 Å", "hse06_gap_eV": 3.34, "spin_orbit_coupling_included": true, "bare_ionisation_energy_eV": 7.16, "bare_electron_affinity_eV": 3.83}, "film": {"formula": "InGaO3", "space_group": "P6_3/mmc", "lattice_lengths_A": [3.322, 3.322, 12.027], "face": "(11-20)", "cells_in_the_ending": 1, "outer_planes_before_relaxing": "In₂Ga₂O₆, In₂Ga₂O₆ at 1.7 Å", "hse06_gap_eV": 3.3, "spin_orbit_coupling_included": true, "bare_ionisation_energy_eV": 7.22, "bare_electron_affinity_eV": 3.92}, "fit": "1 cell of InGaO₃(11-20) on 3 of SrTiO₃(110), with [1-100] along [1-10], in 64.6 Å² and 215 atoms; the film is strained by −2.7% and −4.1% in the plane and +3.9% along its normal", "values": {"valence_offset_eV": -0.69, "conduction_offset_eV": -0.73, "work_of_separation_J_per_m2": 1.5, "shortest_distance_across_A": 1.9, "interface_dipole_eV": -0.64, "alignment": "staggered (type II), with the lower conduction edge in InGaO₃ and the higher valence edge in SrTiO₃"}, "standard_errors": {}, "definitions": {"valence_offset_eV": "The film's valence edge less the substrate's.", "conduction_offset_eV": "The film's conduction edge less the substrate's.", "work_of_separation_J_per_m2": "The energy to part the interface into two relaxed slabs, with the film still strained.", "shortest_distance_across_A": "The shortest distance between an atom of the substrate and one of the film.", "interface_dipole_eV": "How far joining raises the film's levels against the substrate's, from where a common vacuum level puts them."}, "search": ["the learned potential PET-MAD, with D3's dispersion, relaxed 32 placings, and has a work of separation of 1.56 J/m² for this one", "SrTiO₃ ends, before relaxing and in one cell of its face, in O, SrTiO at 1.4 Å, O₂ at 2.8 Å", "InGaO₃ ends, before relaxing and in one cell of its face, in In₂Ga₂O₆, In₂Ga₂O₆ at 1.7 Å"], "other_endings": [], "bonding": "shortest distance across 1.90 Å (Ga–O, the film's atom first); contacts within 1.17 times their covalent radii and 0.7 Å of both atoms' shortest: Ga–O 1.5 per nm² at 1.90 Å, In–O 4.6 per nm² at 2.09–2.32 Å, O–Ti 3.1 per nm² at 2.15–2.21 Å, O–Sr 4.6 per nm² at 2.63–2.79 Å, Ga–Sr 1.5 per nm² at 3.15 Å", "structure": {"cell_A": [[0.0, 5.518, 0.0], [-11.706, 0.0, 0.0], [0.0, 0.0, 51.2]], "symbols": "O Sr Ti O O O Sr Ti O O O Sr Ti O O O Sr Ti O O O Sr Ti O O O Sr Ti O O O Sr Ti O O O Sr Ti O O O Sr Ti O O O Sr Ti O O O Sr Ti O O O Sr Ti O O O Sr Ti O O O Sr Ti O O O Sr Ti O O O Sr Ti O O O Sr Ti O O O Sr Ti O O O Sr Ti O O O Sr Ti O O O Sr Ti O O In In Ga Ga O O O O O O In In Ga Ga O O O O O O In In Ga Ga O O O O O O In In Ga Ga O O O O O O In In Ga Ga O O O O O O In In Ga Ga O O O O O O In In Ga Ga O O O O O O In In Ga Ga O O O O O O In In Ga Ga O O O O O O In In Ga Ga O O O O O O In In Ga Ga O O O O O O", "substrate_atoms": 105, "positions_from_the_learned_potential_A": [[-5.85, 4.44, 6.78], [-7.8, 0.07, 7.86], [-5.85, 3.03, 7.81], [-7.8, 2.6, 7.68], [-5.85, 1.2, 9.1], [-5.85, 3.96, 9.36], [-7.8, 2.79, 10.63], [-5.85, 0.07, 10.58], [-7.8, 5.5, 10.59], [-5.85, 4.14, 11.98], [-5.85, 1.38, 11.98], [-7.8, 0.0, 13.36], [-5.85, 2.76, 13.36], [-7.8, 2.76, 13.36], [-5.85, 1.38, 14.74], [-5.85, 4.14, 14.74], [-7.8, 2.76, 16.11], [-5.85, 0.0, 16.11], [-7.8, 0.0, 16.11], [-5.85, 4.14, 17.49], [-5.85, 1.38, 17.49], [-7.8, 0.0, 18.87], [-5.85, 2.76, 18.87], [-7.8, 2.76, 18.87], [-5.88, 1.39, 20.28], [-5.87, 4.15, 20.2], [-7.81, 2.77, 21.56], [-5.84, 0.01, 21.65], [-7.78, 5.46, 21.72], [-5.68, 4.01, 22.9], [-5.76, 1.26, 23.11], [-7.8, 0.0, 24.37], [-5.95, 2.88, 24.37], [-7.78, 2.78, 24.11], [-5.9, 4.27, 25.52], [-1.95, 4.44, 6.78], [-3.9, 0.07, 7.86], [-1.95, 3.03, 7.81], [-3.9, 2.6, 7.68], [-1.95, 1.2, 9.1], [-1.95, 3.96, 9.36], [-3.9, 2.79, 10.63], [-1.95, 0.07, 10.58], [-3.9, 5.5, 10.59], [-1.95, 4.14, 11.98], [-1.95, 1.38, 11.98], [-3.9, 0.0, 13.36], [-1.95, 2.76, 13.36], [-3.9, 2.76, 13.36], [-1.95, 1.38, 14.74], [-1.95, 4.14, 14.74], [-3.9, 2.76, 16.11], [-1.95, 0.0, 16.11], [-3.9, 0.0, 16.11], [-1.95, 4.14, 17.49], [-1.95, 1.38, 17.49], [-3.9, 0.0, 18.87], [-1.95, 2.76, 18.87], [-3.9, 2.76, 18.87], [-1.93, 1.39, 20.28], [-1.94, 4.14, 20.19], [-3.89, 2.77, 21.56], [-1.99, 0.08, 21.7], [-3.89, 5.51, 21.52], [-2.01, 3.92, 22.84], [-2.02, 1.25, 23.11], [-4.07, 0.18, 24.58], [-1.94, 3.09, 24.45], [-3.82, 2.69, 24.82], [-1.93, 4.76, 25.24], [-9.75, 4.44, 6.78], [-11.7, 0.07, 7.86], [-9.75, 3.03, 7.81], [-11.7, 2.6, 7.68], [-9.75, 1.2, 9.1], [-9.76, 3.96, 9.36], [-11.7, 2.79, 10.63], [-9.75, 0.07, 10.58], [-11.71, 5.5, 10.59], [-9.76, 4.14, 11.98], [-9.76, 1.38, 11.98], [0.0, 0.0, 13.36], [-9.76, 2.76, 13.36], [0.0, 2.76, 13.36], [-9.76, 1.38, 14.74], [-9.76, 4.14, 14.74], [0.0, 2.76, 16.11], [-9.76, 0.0, 16.11], [0.0, 0.0, 16.11], [-9.76, 4.14, 17.49], [-9.76, 1.38, 17.49], [0.0, 0.0, 18.87], [-9.76, 2.76, 18.87], [0.0, 2.76, 18.87], [-9.73, 1.41, 20.3], [-9.73, 4.19, 20.16], [-0.05, 2.76, 21.59], [-9.8, 5.5, 21.64], [-0.01, 5.5, 21.62], [-9.84, 3.92, 22.8], [-9.78, 1.2, 23.11], [-11.55, 0.15, 24.54], [-9.72, 2.81, 24.33], [-0.08, 2.67, 24.56], [-9.72, 4.29, 25.35], [-10.38, 3.35, 44.22], [-4.53, 3.23, 44.22], [-7.76, 1.79, 44.13], [-1.91, 4.8, 44.13], [-8.12, 3.6, 44.29], [-2.27, 2.98, 44.29], [-9.6, 1.41, 44.4], [-0.06, 4.91, 44.42], [-3.75, 5.17, 44.4], [-5.91, 1.68, 44.42], [-10.85, 0.54, 42.7], [-5.0, 0.52, 42.7], [-7.8, 4.35, 42.59], [-1.94, 2.23, 42.59], [-7.65, 0.71, 42.57], [-1.8, 0.35, 42.57], [-9.73, 4.33, 42.43], [-0.01, 2.44, 42.7], [-3.87, 2.25, 42.43], [-5.87, 4.15, 42.7], [-10.79, 3.3, 40.86], [-4.94, 3.28, 40.86], [-7.82, 1.53, 40.83], [-1.96, 5.05, 40.83], [-7.73, 3.43, 40.89], [-1.87, 3.15, 40.89], [-9.72, 1.46, 40.92], [-0.05, 5.18, 40.83], [-3.87, 5.13, 40.92], [-5.9, 1.4, 40.83], [-10.73, 0.53, 39.15], [-4.87, 0.54, 39.15], [-7.8, 4.25, 39.15], [-1.95, 2.34, 39.15], [-7.8, 0.63, 39.15], [-1.95, 0.44, 39.15], [-9.72, 4.19, 39.15], [-0.03, 2.39, 39.15], [-3.86, 2.42, 39.15], [-5.89, 4.17, 39.15], [-10.73, 3.29, 37.42], [-4.87, 3.29, 37.42], [-7.8, 1.49, 37.42], [-1.95, 5.1, 37.42], [-7.8, 3.39, 37.42], [-1.95, 3.2, 37.42], [-9.72, 1.43, 37.42], [-0.03, 5.15, 37.42], [-3.86, 5.18, 37.42], [-5.89, 1.41, 37.42], [-10.73, 0.53, 35.7], [-4.87, 0.54, 35.7], [-7.8, 4.25, 35.7], [-1.95, 2.34, 35.7], [-7.8, 0.63, 35.7], [-1.95, 0.44, 35.7], [-9.72, 4.19, 35.7], [-0.03, 2.39, 35.7], [-3.86, 2.42, 35.7], [-5.89, 4.17, 35.7], [-10.73, 3.29, 33.97], [-4.87, 3.29, 33.97], [-7.8, 1.49, 33.97], [-1.95, 5.1, 33.97], [-7.8, 3.39, 33.97], [-1.95, 3.2, 33.97], [-9.72, 1.43, 33.97], [-0.03, 5.15, 33.97], [-3.86, 5.18, 33.97], [-5.89, 1.41, 33.97], [-10.73, 0.53, 32.25], [-4.87, 0.54, 32.25], [-7.8, 4.25, 32.25], [-1.95, 2.34, 32.25], [-7.8, 0.63, 32.25], [-1.95, 0.44, 32.25], [-9.72, 4.19, 32.25], [-0.03, 2.39, 32.25], [-3.86, 2.42, 32.25], [-5.89, 4.17, 32.25], [-10.69, 3.3, 30.54], [-4.95, 3.25, 30.51], [-7.81, 1.51, 30.5], [-1.98, 5.04, 30.59], [-7.75, 3.41, 30.53], [-1.93, 3.12, 30.46], [-9.72, 1.43, 30.46], [-0.09, 5.1, 30.65], [-3.87, 5.1, 30.51], [-5.91, 1.35, 30.52], [-11.07, 0.52, 28.89], [-4.89, 0.44, 28.79], [-7.77, 4.39, 28.87], [-1.98, 2.27, 28.77], [-7.61, 0.78, 28.62], [-1.78, 0.41, 28.89], [-9.71, 4.49, 29.03], [-11.6, 2.5, 28.63], [-3.98, 2.29, 28.78], [-5.87, 4.13, 28.71], [-10.32, 3.48, 27.19], [-4.57, 3.27, 26.95], [-7.74, 1.74, 26.99], [-1.88, 4.86, 27.16], [-8.16, 3.44, 27.38], [-2.17, 3.0, 27.11], [-9.36, 1.59, 25.98], [-0.01, 5.13, 27.09], [-3.75, 5.26, 27.12], [-6.09, 1.65, 26.13]], "relaxed_positions_A": [[-5.85, 4.44, 6.78], [-7.8, 0.07, 7.86], [-5.85, 3.03, 7.81], [-7.8, 2.6, 7.68], [-5.85, 1.2, 9.1], [-5.85, 3.96, 9.36], [-7.8, 2.79, 10.63], [-5.85, 0.07, 10.58], [-7.8, 5.5, 10.59], [-5.85, 4.14, 11.98], [-5.85, 1.38, 11.98], [-7.8, 0.0, 13.36], [-5.85, 2.76, 13.36], [-7.8, 2.76, 13.36], [-5.85, 1.38, 14.74], [-5.85, 4.14, 14.74], [-7.8, 2.76, 16.11], [-5.85, 0.0, 16.11], [-7.8, 0.0, 16.11], [-5.85, 4.14, 17.49], [-5.85, 1.38, 17.49], [-7.8, 0.0, 18.87], [-5.85, 2.76, 18.87], [-7.8, 2.76, 18.87], [-5.88, 1.4, 20.3], [-5.87, 4.15, 20.22], [-7.8, 2.77, 21.56], [-5.84, 0.01, 21.65], [-7.78, 5.46, 21.73], [-5.69, 4.0, 22.91], [-5.76, 1.25, 23.13], [-7.8, -0.02, 24.38], [-5.94, 2.86, 24.36], [-7.78, 2.75, 24.14], [-5.88, 4.26, 25.54], [-1.95, 4.44, 6.78], [-3.9, 0.07, 7.86], [-1.95, 3.03, 7.81], [-3.9, 2.6, 7.68], [-1.95, 1.2, 9.1], [-1.95, 3.96, 9.36], [-3.9, 2.79, 10.63], [-1.95, 0.07, 10.58], [-3.9, 5.5, 10.59], [-1.95, 4.14, 11.98], [-1.95, 1.38, 11.98], [-3.9, 0.0, 13.36], [-1.95, 2.76, 13.36], [-3.9, 2.76, 13.36], [-1.95, 1.38, 14.74], [-1.95, 4.14, 14.74], [-3.9, 2.76, 16.11], [-1.95, 0.0, 16.11], [-3.9, 0.0, 16.11], [-1.95, 4.14, 17.49], [-1.95, 1.38, 17.49], [-3.9, 0.0, 18.87], [-1.95, 2.76, 18.87], [-3.9, 2.76, 18.87], [-1.94, 1.39, 20.3], [-1.94, 4.14, 20.2], [-3.89, 2.77, 21.56], [-1.99, 0.07, 21.69], [-3.9, 5.51, 21.55], [-2.01, 3.92, 22.85], [-2.01, 1.26, 23.13], [-4.05, 0.16, 24.57], [-1.94, 3.06, 24.43], [-3.81, 2.66, 24.83], [-1.93, 4.73, 25.24], [-9.75, 4.44, 6.78], [-11.7, 0.07, 7.86], [-9.75, 3.03, 7.81], [-11.7, 2.6, 7.68], [-9.75, 1.2, 9.1], [-9.76, 3.96, 9.36], [-11.7, 2.79, 10.63], [-9.75, 0.07, 10.58], [-11.71, 5.5, 10.59], [-9.76, 4.14, 11.98], [-9.76, 1.38, 11.98], [0.0, 0.0, 13.36], [-9.76, 2.76, 13.36], [0.0, 2.76, 13.36], [-9.76, 1.38, 14.74], [-9.76, 4.14, 14.74], [0.0, 2.76, 16.11], [-9.76, 0.0, 16.11], [0.0, 0.0, 16.11], [-9.76, 4.14, 17.49], [-9.76, 1.38, 17.49], [0.0, 0.0, 18.87], [-9.76, 2.76, 18.87], [0.0, 2.76, 18.87], [-9.73, 1.41, 20.32], [-9.73, 4.19, 20.18], [-0.05, 2.77, 21.58], [-9.8, 5.51, 21.63], [-0.0, 5.5, 21.64], [-9.83, 3.91, 22.81], [-9.77, 1.19, 23.13], [-11.55, 0.14, 24.53], [-9.72, 2.8, 24.31], [-0.07, 2.65, 24.58], [-9.72, 4.29, 25.36], [-10.38, 3.35, 44.23], [-4.53, 3.23, 44.23], [-7.76, 1.78, 44.14], [-1.91, 4.79, 44.14], [-8.12, 3.6, 44.3], [-2.27, 2.97, 44.3], [-9.6, 1.41, 44.4], [-0.06, 4.91, 44.43], [-3.75, 5.16, 44.4], [-5.92, 1.67, 44.43], [-10.85, 0.54, 42.71], [-5.0, 0.52, 42.71], [-7.8, 4.35, 42.6], [-1.94, 2.23, 42.6], [-7.65, 0.71, 42.58], [-1.8, 0.35, 42.58], [-9.73, 4.33, 42.44], [-0.01, 2.43, 42.71], [-3.87, 2.25, 42.44], [-5.87, 4.14, 42.71], [-10.79, 3.3, 40.87], [-4.94, 3.28, 40.87], [-7.82, 1.53, 40.84], [-1.96, 5.05, 40.84], [-7.73, 3.43, 40.9], [-1.87, 3.15, 40.9], [-9.72, 1.46, 40.93], [-0.05, 5.18, 40.84], [-3.87, 5.12, 40.93], [-5.9, 1.4, 40.84], [-10.73, 0.53, 39.16], [-4.87, 0.53, 39.16], [-7.8, 4.24, 39.16], [-1.95, 2.33, 39.16], [-7.8, 0.62, 39.16], [-1.95, 0.44, 39.16], [-9.72, 4.19, 39.16], [-0.03, 2.39, 39.16], [-3.86, 2.42, 39.16], [-5.89, 4.17, 39.16], [-10.73, 3.29, 37.43], [-4.87, 3.29, 37.43], [-7.8, 1.49, 37.43], [-1.95, 5.09, 37.43], [-7.8, 3.38, 37.43], [-1.95, 3.2, 37.43], [-9.72, 1.43, 37.43], [-0.03, 5.15, 37.43], [-3.86, 5.18, 37.43], [-5.89, 1.41, 37.43], [-10.73, 0.53, 35.71], [-4.87, 0.53, 35.71], [-7.8, 4.24, 35.71], [-1.95, 2.33, 35.71], [-7.8, 0.62, 35.71], [-1.95, 0.44, 35.71], [-9.72, 4.19, 35.71], [-0.03, 2.39, 35.71], [-3.86, 2.42, 35.71], [-5.89, 4.17, 35.71], [-10.73, 3.29, 33.98], [-4.87, 3.29, 33.98], [-7.8, 1.49, 33.98], [-1.95, 5.09, 33.98], [-7.8, 3.38, 33.98], [-1.95, 3.2, 33.98], [-9.72, 1.43, 33.98], [-0.03, 5.15, 33.98], [-3.86, 5.18, 33.98], [-5.89, 1.41, 33.98], [-10.73, 0.53, 32.26], [-4.87, 0.53, 32.26], [-7.8, 4.24, 32.25], [-1.95, 2.33, 32.25], [-7.8, 0.62, 32.25], [-1.95, 0.44, 32.25], [-9.72, 4.19, 32.26], [-0.03, 2.39, 32.26], [-3.86, 2.42, 32.26], [-5.89, 4.17, 32.26], [-10.69, 3.3, 30.54], [-4.95, 3.26, 30.51], [-7.82, 1.52, 30.49], [-1.98, 5.03, 30.58], [-7.75, 3.41, 30.54], [-1.93, 3.12, 30.47], [-9.71, 1.42, 30.48], [-0.09, 5.1, 30.67], [-3.87, 5.11, 30.52], [-5.92, 1.35, 30.54], [-11.07, 0.52, 28.88], [-4.91, 0.44, 28.77], [-7.77, 4.4, 28.88], [-1.99, 2.25, 28.78], [-7.62, 0.79, 28.64], [-1.77, 0.4, 28.89], [-9.71, 4.48, 29.04], [-11.6, 2.5, 28.64], [-3.98, 2.28, 28.8], [-5.88, 4.13, 28.73], [-10.31, 3.46, 27.18], [-4.57, 3.25, 26.95], [-7.74, 1.75, 26.99], [-1.88, 4.84, 27.14], [-8.14, 3.45, 27.39], [-2.16, 2.98, 27.13], [-9.38, 1.58, 26.04], [-0.02, 5.11, 27.1], [-3.74, 5.24, 27.15], [-6.08, 1.63, 26.19]], "largest_force_eV_per_A": 0.073}, "run_times": ["structure search with the learned potential PET-MAD and D3 (215 atoms): 603 s on 16 vCPUs (AMD EPYC).", "r²SCAN+rVV10 potentials and edges of a bulk crystal in our DFT code, 2 runs (5 to 10 atoms): 4 to 6 s each on 16 vCPUs (AMD EPYC).", "HSE06 band edges of a bulk crystal in our DFT code, 2 runs (5 to 10 atoms): 5 to 8 s each on 16 vCPUs (AMD EPYC, Intel Xeon).", "r²SCAN+rVV10 relaxation of a slab in our DFT code, 3 runs (105 to 215 atoms): 81 to 870 s each on 16 vCPUs (AMD EPYC).", "r²SCAN+rVV10 single point of a slab in our DFT code, 3 runs (105 to 215 atoms): 54 to 219 s each on 16 vCPUs (AMD EPYC, Intel Xeon)."]}